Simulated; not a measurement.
{"material": "Pmmn CuTe(001) on I4/mmm SnF₄(001)", "family": "metals on semiconductors and insulators", "design": {"substrate": "SnF4", "film": "CuTe", "fit": 1}, "method": "One abrupt interface between two stoichiometric slabs in vacuum, at 0 K, with the film strained to the substrate. Indices are on the axes of each space group's standard setting. Each crystal was relaxed beforehand in r²SCAN+rVV10 in VASP. The learned potential PET-MAD ranked its faces and endings, and with D3 chose the arrangement, and but for magnetic metals and some other magnets set the film's thinning and inner displacements and each slab's far face, which DFT holds as they are. r²SCAN+rVV10 in our DFT code (PAW, 480 eV, dipole correction) relaxed up to 6 Å on each side of the interface, and the same atoms of each slab alone, for up to three pairs of endings. The values are those of the pair with the highest work of separation less the cost of its two cuts, which is the potential's less what the bare slabs gain in DFT. Band edges are those of the unstrained bulk crystals in HSE06, plus any spin–orbit shift from r²SCAN in VASP, lined up by the atoms' potentials in each slab's middle, and followed to the interface along any field there.", "check_against_measurements": {"summary": "The barriers were compared with published measurements on 249 pairs, whatever face was measured and with a pair's two barriers related by its measured gap, and were 0.45 eV off for electrons and 0.53 for holes (root mean square), with the largest misses on wide gaps. Their differences between two substrates under one metal beat predicting none, though for electrons only narrowly without the gaps of over 5 eV, but those between two metals on one substrate didn't: they were 0.44 eV off against 0.38, though 70% of those measured at 0.2 eV or more had the right sign. The works were compared with those of 62 pairs, mostly from liquid drops on ceramics or glass and then raised by 28% (the median by which the solid metals' calculated surface energies exceed their liquids' measured surface tensions), and were 0.76 J/m² too high on average, most of all on nitrides, SiC and diamond, and their differences were worse than predicting none (1.04 against 0.54 J/m²). The dipole is unchecked. Where two metals' barriers were calculated to differ by 0.65 eV or more, the measured difference was typically a third of that, so a ranking of metals is the calculation's, and may not hold in real contacts. The 25 electron barriers that were calculated at 0.6 eV or less, with 1.5 eV or more for holes, were 0.5 eV too low on average. About a fifth of the library was added after this comparison: most of its magnets, ordered alloys and semimetals, every crystal of over 24 atoms, and those with Pr, Nd or a noble gas. Eleven electron barriers with those metals, seven of them Cr's, were then 0.77 eV off, or 0.43 without Cr on BN, which was 2.2 eV too low. Three more were stopped unfinished.", "properties": {"electron barrier": {"bar": "missed, with an error in a change of substrate of 0.63 eV, against a bar of 0.40 and 1.31 for predicting no change", "least_change_taken_as_resolved": "0.65 eV"}, "hole barrier": {"bar": "missed, with an error in a change of substrate of 0.80 eV, against a bar of 0.40 and 1.71 for predicting no change", "least_change_taken_as_resolved": "0.8 eV"}}, "failed": {"a barrier's change between two metals on one substrate": "an error of 0.44 eV, against a bar of 0.40 and 0.38 for predicting no change", "work of separation": "an error in a change of 1.04 J/m², against a bar of 0.45 and 0.54 for predicting no change"}}, "warnings": ["Nothing tests how far the two crystals would react in time, or whether this interface could be grown. Other faces, endings or oxygen contents can give very different values."], "caution": "Some of these results are doubtful; see the notes after them.", "substrate": {"formula": "SnF4", "space_group": "I4/mmm", "lattice_lengths_A": [4.065, 4.065, 7.606], "face": "(001)", "cells_in_the_ending": 1, "outer_planes_before_relaxing": "F, SnF₂ at 1.9 Å", "on_the_relaxed_bare_face": "each element's outermost atom lies at a depth of 0.0 Å for F and 1.9 Å for Sn", "hse06_gap_eV": 5.54, "r2scan_rvv10_gap_without_spin_orbit_coupling_eV": 4.07, "spin_orbit_coupling_included": true, "bare_ionisation_energy_eV": 12.5, "bare_electron_affinity_eV": 6.95}, "film": {"formula": "CuTe", "space_group": "Pmmn", "lattice_lengths_A": [3.195, 3.984, 7.101], "face": "(001)", "cells_in_the_ending": 1, "outer_planes_before_relaxing": "Te, Cu at 1.7 Å, Cu at 2.2 Å", "on_the_relaxed_bare_face": "each element's outermost atom lies at a depth of 0.0 Å for Te and 1.6 Å for Cu", "note": "The lattice lengths are the unstrained crystal's, and the bare levels the strained film's.", "bare_work_function_eV": 4.83}, "fit": "5 cells of CuTe(001) on 4 of SnF₄(001), with [010] along [100], in 66.1 Å² and 140 atoms; the film is strained by +2.0% and +1.8% in the plane and −2.4% along its normal", "values": {"electron_barrier_eV": 0.09, "hole_barrier_eV": 5.45, "work_of_separation_J_per_m2": 0.3, "shortest_distance_across_A": 3.18, "interface_dipole_eV": -2.22}, "standard_errors": {"electron_barrier_eV": 0.2, "hole_barrier_eV": 0.2, "interface_dipole_eV": 0.2}, "definitions": {"electron_barrier_eV": "The substrate's conduction edge less the Fermi level.", "hole_barrier_eV": "The Fermi level less the substrate's valence edge.", "work_of_separation_J_per_m2": "The energy to part the interface into two relaxed slabs, with the film still strained.", "shortest_distance_across_A": "The shortest distance between an atom of the substrate and one of the film.", "interface_dipole_eV": "How far joining raises the film's levels against the substrate's, from where a common vacuum level puts them.", "standard_errors": "Rough allowances for tied endings, a field in a slab, charge in r²SCAN's bands or a semimetal's gap on the k-mesh. They aren't statistical, and leave out the method's own error."}, "search": ["the learned potential PET-MAD, with D3's dispersion, relaxed 32 placings, and has a work of separation of 0.41 J/m² for this one", "SnF₄ ends, before relaxing and in one cell of its face, in F, SnF₂ at 1.9 Å", "CuTe ends, before relaxing and in one cell of its face, in Te, Cu at 1.7 Å, Cu at 2.2 Å"], "other_endings": [], "bonding": "shortest distance across 3.18 Å (Te–F, the film's atom first); contacts within 1.17 times their covalent radii and 0.7 Å of both atoms' shortest: none", "structure": {"cell_A": [[4.065, 0.0, 0.0], [0.0, 16.259, 0.0], [0.0, 0.0, 46.08]], "symbols": "F Sn F F F F Sn F F F F Sn F F F F Sn F F F F Sn F F F F Sn F F F F Sn F F F F Sn F F F F Sn F F F F Sn F F F F Sn F F F F Sn F F F F Sn F F F F Sn F F F F Sn F F F F Sn F F F F Sn F F F F Sn F F F F Sn F F F F Sn F F F Te Cu Cu Te Te Cu Cu Te Te Cu Cu Te Te Cu Cu Te Te Cu Cu Te Te Cu Cu Te Te Cu Cu Te Te Cu Cu Te Te Cu Cu Te Te Cu Cu Te", "substrate_atoms": 100, "positions_from_the_learned_potential_A": [[4.05, 0.0, 7.02], [4.06, 16.26, 8.9], [4.06, 2.03, 8.89], [2.03, 16.26, 8.89], [4.06, 4.07, 10.79], [2.03, 2.03, 10.92], [2.03, 2.03, 12.82], [2.03, 0.0, 12.82], [0.0, 2.03, 12.82], [2.03, 2.03, 14.72], [0.0, 0.0, 14.72], [0.0, 0.0, 16.62], [0.0, 2.03, 16.62], [2.03, 0.0, 16.62], [4.06, 4.06, 18.52], [2.03, 2.03, 18.52], [2.03, 2.03, 20.42], [2.03, 0.0, 20.42], [0.0, 2.03, 20.42], [2.03, 2.04, 22.34], [4.06, 0.01, 22.35], [0.01, 0.0, 24.23], [0.01, 2.04, 24.35], [2.04, 0.0, 24.35], [0.01, 4.07, 26.12], [4.05, 4.07, 7.02], [4.06, 4.06, 8.9], [4.06, 6.09, 8.89], [2.03, 4.06, 8.89], [4.06, 8.13, 10.79], [2.03, 6.1, 10.92], [2.03, 6.1, 12.82], [2.03, 4.06, 12.82], [0.0, 6.1, 12.82], [2.03, 6.1, 14.72], [0.0, 4.06, 14.72], [0.0, 4.06, 16.62], [0.0, 6.1, 16.62], [2.03, 4.06, 16.62], [4.06, 8.13, 18.52], [2.03, 6.1, 18.52], [2.03, 6.1, 20.42], [2.03, 4.06, 20.42], [0.0, 6.1, 20.42], [2.03, 6.1, 22.34], [0.0, 4.07, 22.34], [0.01, 4.07, 24.22], [0.0, 6.11, 24.35], [2.04, 4.06, 24.34], [0.01, 8.17, 26.13], [4.05, 8.13, 7.02], [4.06, 8.13, 8.9], [4.06, 10.16, 8.89], [2.03, 8.13, 8.89], [4.06, 12.2, 10.79], [2.03, 10.16, 10.92], [2.03, 10.16, 12.82], [2.03, 8.13, 12.82], [0.0, 10.16, 12.82], [2.03, 10.16, 14.72], [0.0, 8.13, 14.72], [0.0, 8.13, 16.62], [0.0, 10.16, 16.62], [2.03, 8.13, 16.62], [4.06, 12.19, 18.52], [2.03, 10.16, 18.52], [2.03, 10.16, 20.42], [2.03, 8.13, 20.42], [0.0, 10.16, 20.42], [2.03, 10.16, 22.34], [0.0, 8.13, 22.35], [0.01, 8.14, 24.23], [0.01, 10.17, 24.36], [2.04, 8.13, 24.36], [0.01, 12.22, 26.15], [4.05, 12.19, 7.02], [4.06, 12.19, 8.9], [4.06, 14.22, 8.89], [2.03, 12.19, 8.89], [4.06, 0.0, 10.79], [2.03, 14.23, 10.92], [2.03, 14.23, 12.82], [2.03, 12.19, 12.82], [0.0, 14.23, 12.82], [2.03, 14.23, 14.72], [0.0, 12.19, 14.72], [0.0, 12.19, 16.62], [0.0, 14.23, 16.62], [2.03, 12.19, 16.62], [4.06, 16.26, 18.52], [2.03, 14.23, 18.52], [2.03, 14.23, 20.42], [2.03, 12.19, 20.42], [0.0, 14.23, 20.42], [2.03, 14.23, 22.34], [0.0, 12.19, 22.36], [0.01, 12.2, 24.24], [0.0, 14.23, 24.34], [2.04, 12.19, 24.36], [0.01, 16.25, 26.13], [0.0, 2.49, 39.06], [2.04, 2.49, 37.42], [0.01, 0.88, 36.92], [2.04, 0.87, 35.3], [0.0, 2.46, 32.36], [2.04, 2.49, 30.73], [0.01, 0.9, 30.18], [2.04, 0.9, 28.56], [0.0, 5.74, 39.06], [2.04, 5.75, 37.42], [0.01, 4.13, 36.92], [2.04, 4.12, 35.3], [0.0, 5.77, 32.36], [2.04, 5.74, 30.73], [0.01, 4.12, 30.25], [2.04, 4.11, 28.62], [0.0, 9.0, 39.06], [2.04, 9.0, 37.42], [0.01, 7.38, 36.92], [2.04, 7.37, 35.3], [0.01, 9.02, 32.28], [2.04, 9.02, 30.65], [0.01, 7.34, 30.19], [2.04, 7.35, 28.57], [0.0, 12.25, 39.06], [2.04, 12.25, 37.42], [0.01, 10.63, 36.92], [2.04, 10.62, 35.3], [0.0, 12.25, 32.18], [2.04, 12.25, 30.5], [0.01, 10.61, 30.07], [2.04, 10.52, 28.45], [0.0, 15.5, 39.06], [2.04, 15.5, 37.42], [0.01, 13.88, 36.92], [2.04, 13.88, 35.3], [0.01, 15.48, 32.27], [2.04, 15.48, 30.64], [0.01, 13.89, 30.07], [2.04, 13.97, 28.45]], "relaxed_positions_A": [[4.05, 0.0, 7.02], [4.06, 16.26, 8.9], [4.06, 2.03, 8.89], [2.03, 16.26, 8.89], [4.06, 4.07, 10.79], [2.03, 2.03, 10.92], [2.03, 2.03, 12.82], [2.03, 0.0, 12.82], [0.0, 2.03, 12.82], [2.03, 2.03, 14.72], [0.0, 0.0, 14.72], [0.0, 0.0, 16.62], [0.0, 2.03, 16.62], [2.03, 0.0, 16.62], [4.06, 4.06, 18.52], [2.03, 2.03, 18.52], [2.03, 2.03, 20.42], [2.03, 0.0, 20.42], [0.0, 2.03, 20.42], [2.04, 2.03, 22.33], [4.07, 0.02, 22.32], [0.01, 0.01, 24.21], [0.0, 2.04, 24.3], [2.04, 0.02, 24.3], [0.01, 4.08, 26.1], [4.05, 4.07, 7.02], [4.06, 4.06, 8.9], [4.06, 6.09, 8.89], [2.03, 4.06, 8.89], [4.06, 8.13, 10.79], [2.03, 6.1, 10.92], [2.03, 6.1, 12.82], [2.03, 4.06, 12.82], [0.0, 6.1, 12.82], [2.03, 6.1, 14.72], [0.0, 4.06, 14.72], [0.0, 4.06, 16.62], [0.0, 6.1, 16.62], [2.03, 4.06, 16.62], [4.06, 8.13, 18.52], [2.03, 6.1, 18.52], [2.03, 6.1, 20.42], [2.03, 4.06, 20.42], [0.0, 6.1, 20.42], [2.03, 6.08, 22.33], [0.01, 4.09, 22.32], [0.01, 4.08, 24.21], [0.01, 6.11, 24.31], [2.04, 4.08, 24.29], [0.01, 8.18, 26.11], [4.05, 8.13, 7.02], [4.06, 8.13, 8.9], [4.06, 10.16, 8.89], [2.03, 8.13, 8.89], [4.06, 12.2, 10.79], [2.03, 10.16, 10.92], [2.03, 10.16, 12.82], [2.03, 8.13, 12.82], [0.0, 10.16, 12.82], [2.03, 10.16, 14.72], [0.0, 8.13, 14.72], [0.0, 8.13, 16.62], [0.0, 10.16, 16.62], [2.03, 8.13, 16.62], [4.06, 12.19, 18.52], [2.03, 10.16, 18.52], [2.03, 10.16, 20.42], [2.03, 8.13, 20.42], [0.0, 10.16, 20.42], [2.02, 10.17, 22.33], [0.03, 8.14, 22.32], [0.02, 8.14, 24.21], [0.02, 10.17, 24.3], [2.05, 8.13, 24.31], [0.01, 12.2, 26.12], [4.05, 12.19, 7.02], [4.06, 12.19, 8.9], [4.06, 14.22, 8.89], [2.03, 12.19, 8.89], [4.06, 0.0, 10.79], [2.03, 14.23, 10.92], [2.03, 14.23, 12.82], [2.03, 12.19, 12.82], [0.0, 14.23, 12.82], [2.03, 14.23, 14.72], [0.0, 12.19, 14.72], [0.0, 12.19, 16.62], [0.0, 14.23, 16.62], [2.03, 12.19, 16.62], [4.06, 16.26, 18.52], [2.03, 14.23, 18.52], [2.03, 14.23, 20.42], [2.03, 12.19, 20.42], [0.0, 14.23, 20.42], [2.03, 14.22, 22.33], [0.03, 12.21, 22.33], [0.01, 12.2, 24.22], [0.01, 14.23, 24.28], [2.04, 12.2, 24.31], [0.01, 16.23, 26.11], [-0.0, 2.5, 39.11], [2.03, 2.5, 37.48], [0.0, 0.89, 36.98], [2.03, 0.88, 35.35], [-0.0, 2.48, 32.28], [2.03, 2.5, 30.67], [-0.0, 0.9, 30.11], [2.03, 0.91, 28.49], [-0.0, 5.76, 39.11], [2.03, 5.76, 37.48], [0.0, 4.14, 36.98], [2.03, 4.13, 35.35], [-0.0, 5.78, 32.28], [2.03, 5.76, 30.67], [-0.0, 4.13, 30.18], [2.03, 4.13, 28.56], [-0.0, 9.01, 39.11], [2.03, 9.01, 37.48], [0.0, 7.39, 36.98], [2.03, 7.38, 35.35], [-0.0, 9.04, 32.21], [2.03, 9.02, 30.59], [-0.0, 7.36, 30.12], [2.03, 7.36, 28.51], [-0.0, 12.26, 39.11], [2.03, 12.26, 37.48], [0.0, 10.64, 36.98], [2.03, 10.63, 35.35], [-0.0, 12.26, 32.14], [2.03, 12.26, 30.5], [-0.0, 10.63, 30.03], [2.03, 10.58, 28.41], [-0.0, 15.51, 39.11], [2.03, 15.51, 37.48], [0.0, 13.89, 36.98], [2.03, 13.89, 35.35], [-0.0, 15.49, 32.2], [2.03, 15.5, 30.58], [-0.0, 13.89, 30.02], [2.03, 13.94, 28.41]], "largest_force_eV_per_A": 0.075}, "notes_on_the_results": {"known_limit": "Against measurements of liquid metals on crystals with a gap, this method's works of separation did worse than predicting no change. They are those of ideal, clean faces, and can be many times the measured ones, above all on diamond, SiC and nitrides. Our DFT code often warns that a k-mesh, which is shifted off Γ, lacks the crystal's symmetry. For 107 bulk crystals with that warning, the HSE06 gaps were within 0.1 eV of VASP's. Its effect on the slabs is untested. ", "warnings": ["The Fermi level has reached r²SCAN's own conduction band, whose carriers hold it back, so the barriers are less sure. The edges are read just behind the relaxed atoms."]}, "run_times": ["structure search with the learned potential PET-MAD and D3 (140 atoms): 562 s on 16 vCPUs (AMD EPYC).", "r²SCAN+rVV10 potentials and edges of a bulk crystal in our DFT code (5 atoms): 5 s on 16 vCPUs (AMD EPYC).", "HSE06 band edges of a bulk crystal in our DFT code (5 atoms): 6 s on 16 vCPUs (AMD EPYC).", "r²SCAN+rVV10 relaxation of a slab in our DFT code, 3 runs (40 to 140 atoms): 61 to 930 s each on 16 vCPUs (AMD EPYC).", "r²SCAN+rVV10 single point of a slab in our DFT code, 3 runs (40 to 140 atoms): 28 to 266 s each on 16 vCPUs (AMD EPYC)."]}